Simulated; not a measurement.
{"property": "segregation of a dopant, solute or vacancy to a planar fault", "host": "BN", "host_structure": "zinc-blende", "fault": "coherent twin boundary on (1 1 1)", "guest": "Si on a site of B, at a charge of +1", "series": ["Guests on sites of B at the coherent twin boundary on (1 1 1) in zinc-blende BN"], "definition": "A segregation energy is that of the cell with the guest at a site, less that with it at the reference, 7.6 Å from the fault's middle. A negative one means that the fault binds the guest. The twin is a rotated one, which keeps the crystal's polarity. The cell has a uniform background of opposite charge, and no free carriers. The record is for this charge alone, which needn't be the stable one. The fault is polar: in r²SCAN an electron's potential energy steps by +0.04 eV across it, as the height rises towards the cation face. So a positive guest lies 0.040 eV higher anywhere below the fault, until free carriers screen the step. Its energies are shifted to count from the crystal on the other side, with the repeated cell's own field taken out. Every method takes r²SCAN's step, so they agree more than they otherwise would.", "method": "r²SCAN, with plane waves and PAW, in a fixed periodic cell of 384 sites, in which the faults lie 17 Å apart and the guest 8.8 Å from its images. The learned potential PET-MAD, which knows no charge, relaxed 24 starts, with the guest or its neighbours pushed off each site. r²SCAN relaxed every atom, from each ideal site, shaken and without symmetry. The plane waves faded out smoothly about a cutoff of 510 eV, with Gaussian smearing of 0.01 eV, and energies are taken to zero width. The k-mesh was 3×3×1, shifted off Γ. The DFT code's search for lower electronic states ran on each final structure, and included magnetic ones. HSE06 and PBEsol repeated the main sites as single points on r²SCAN's structures, at 480 and 480 eV. The structures were scaled by 0.999 for PBEsol, which brings the pure host to that functional's own volume. There is no spin–orbit coupling, and no vibration or temperature. Neighbours are listed out to 1.91 Å, or to 1.22 times the nearest one's distance if that is more.", "known_errors": "No segregation energy has been checked against a measurement. Wider or longer cells moved ten guests' energies by 0.003 eV (3%) on average, and at most by 0.019. A search with about three times the starts, and harder shakes, changed one of 32 cases drawn at random by over 0.01 eV: an interstitial H, by 0.08. None of those guests had a lone pair.", "segregation_energy_on_the_site_nearest_the_fault's_middle_eV": {"r2SCAN": -0.032, "HSE06": -0.027, "PBEsol": -0.032}, "agreement": "The methods agree on the sign. They span 0.005, or 16% of their mean size.", "lowest_site_near_the_fault": {"height_ang": 1.31, "segregation_energy_eV": {"r2SCAN": -0.129, "HSE06": -0.128, "PBEsol": -0.125}}, "sites": [{"height_ang": -0.79, "segregation_energy_eV": {"r2SCAN": -0.032, "HSE06": -0.027, "PBEsol": -0.032}, "r2SCAN": {"without_the_guest": {"stacking": "hexagonal", "neighbours_ang": "3 N at 1.564, 1 N at 1.576", "bader_charge_e": 2.26}, "neighbours_ang": "4 N at 1.684", "move_off_the_site_ang": 0.02, "bader_charge_e": 3.22, "gap_on_a_mesh_that_misses_the_band_edges_eV": 4.52}}, {"height_ang": 1.31, "segregation_energy_eV": {"r2SCAN": -0.129, "HSE06": -0.128, "PBEsol": -0.125}, "r2SCAN": {"without_the_guest": {"stacking": "cubic", "neighbours_ang": "4 N at 1.564", "bader_charge_e": 2.27}, "neighbours_ang": "3 N at 1.682, 1 N at 1.689", "move_off_the_site_ang": 0.01, "bader_charge_e": 3.23, "gap_on_a_mesh_that_misses_the_band_edges_eV": 4.64}}, {"height_ang": -2.88, "segregation_energy_eV": {"r2SCAN": 0.043}, "r2SCAN": {"without_the_guest": {"stacking": "cubic", "neighbours_ang": "4 N at 1.563", "bader_charge_e": 2.26}, "neighbours_ang": "4 N at 1.680", "move_off_the_site_ang": 0.01, "bader_charge_e": 3.22, "gap_on_a_mesh_that_misses_the_band_edges_eV": 4.35}}, {"height_ang": 3.39, "segregation_energy_eV": {"r2SCAN": -0.007}, "r2SCAN": {"without_the_guest": {"stacking": "cubic", "neighbours_ang": "4 N at 1.563", "bader_charge_e": 2.26}, "neighbours_ang": "4 N at 1.681", "move_off_the_site_ang": 0.01, "bader_charge_e": 3.22, "gap_on_a_mesh_that_misses_the_band_edges_eV": 4.38}}, {"height_ang": -7.04, "segregation_energy_eV": {"r2SCAN": 0.04}, "r2SCAN": {"without_the_guest": {"stacking": "cubic", "neighbours_ang": "4 N at 1.563", "bader_charge_e": 2.26}, "neighbours_ang": "4 N at 1.681", "move_off_the_site_ang": 0.01, "bader_charge_e": 3.22, "gap_on_a_mesh_that_misses_the_band_edges_eV": 4.26}}, {"height_ang": 7.56, "role": "the reference", "stands_at_eV": 0.0, "r2SCAN": {"without_the_guest": {"stacking": "cubic", "neighbours_ang": "4 N at 1.563", "bader_charge_e": 2.26}, "neighbours_ang": "4 N at 1.681", "move_off_the_site_ang": 0.01, "bader_charge_e": 3.22, "gap_on_a_mesh_that_misses_the_band_edges_eV": 4.26}}], "clean_fault_r2SCAN": {"energy_mJ_per_m2": 93.8, "expansion_along_the_normal_ang": 0.019, "volume_for_each_site_ang3": 5.89}, "perfect_crystal_r2SCAN": {"space_group": "F-43m (216)", "unstrained_cell_to_which_the_indices_refer": {"a_ang": 3.61, "b_ang": 3.61, "c_ang": 3.61, "alpha": 90.0, "beta": 90.0, "gamma": 90.0}, "bulk_modulus_at_fixed_shape_and_sites_GPa": 391, "unstrained_gap_eV": 5.0}, "structures_r2SCAN": {"about": "The atoms are those nearest the guest, in Å from it, with z along the fault's normal.", "cell_ang": [[7.657, -4.421, 0.0], [0.0, 8.842, 0.0], [0.0, 0.0, 33.382]], "at_a_height_of_-0.79_ang": ["Si 0.000 0.000 0.000", "N -1.371 0.791 -0.573", "N 0.000 -1.583 -0.573", "N 1.371 0.791 -0.573", "N 0.000 0.000 1.686", "B 1.303 2.253 -0.004", "B 2.603 0.002 -0.004", "B -1.299 -2.255 -0.004", "B 1.299 -2.255 -0.004", "B -2.603 0.002 -0.004", "B -1.303 2.253 -0.004", "B -1.306 0.754 2.144", "B 0.000 -1.508 2.144", "B 1.306 0.754 2.144", "B -1.300 0.751 -2.151", "B 0.000 -1.501 -2.151", "B 1.300 0.751 -2.151"], "at_the_reference": ["Si 0.000 0.000 0.000", "N 0.000 0.000 1.681", "N 1.371 0.792 -0.564", "N 0.000 -1.583 -0.564", "N -1.371 0.792 -0.564", "B 1.300 2.255 0.001", "B 2.603 -0.001 0.001", "B -1.303 -2.254 0.001", "B 1.303 -2.254 0.001", "B -2.603 -0.001 0.001", "B -1.300 2.255 0.001", "B -1.305 -0.753 2.134", "B 1.305 -0.753 2.134", "B 0.000 1.507 2.134", "B 1.300 0.751 -2.143", "B 0.000 -1.502 -2.143", "B -1.300 0.751 -2.143"]}, "run_times": ["r²SCAN relaxation of the perfect crystal, in the DFT code (2 atoms): 6 s on 8 vCPUs (AMD EPYC).", "r²SCAN relaxation of a fault, with single points of it and of the perfect crystal, in the DFT code, 2 runs (32 to 68 atoms): 139 to 460 s each on 16 vCPUs (Intel Xeon).", "a search of a guest's sites and forms on the learned potential PET-MAD (384 atoms): 340 s on 16 vCPUs (AMD EPYC).", "r²SCAN runs of the wide cell without a guest, in the DFT code, 2 runs (384 atoms): 70 to 224 s each on 16 vCPUs (AMD EPYC, Intel Xeon).", "r²SCAN relaxation and single point of a guest at one site, in the DFT code, 6 runs (384 atoms): 441 to 1,373 s each on 16 vCPUs (AMD EPYC, Intel Xeon).", "HSE06 single points on r²SCAN's structures, in the DFT code (384 atoms): 96 s on one H100.", "PBEsol search for the perfect crystal's volume, in the DFT code (2 atoms): 4 s on 8 vCPUs (AMD EPYC).", "PBEsol single points on r²SCAN's structures, in the DFT code, 3 runs (384 atoms): 173 to 209 s each on 16 vCPUs (AMD EPYC)."]}